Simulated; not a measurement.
{"what": "One H atom of 25 eV hits Si(100)-(2×1), with one H on each dimer atom, along the normal, as an ion from a plasma would", "aimed_at": "point 1 of an evenly scattered sequence", "series": "Other records change one of the energy, the projectile, the angle, the aim and the surface.", "method": "Born–Oppenheimer dynamics on r²SCAN forces from plane-wave PAW DFT in VASP, at a cutoff of 400 eV, with the PAW files Si_GW and H_GW, the Γ point, Gaussian smearing of 0.08 eV and no dipole correction. Our script moved the atoms by velocity Verlet, with a varying time step. The slab was relaxed in r²SCAN, to forces of 0.04 eV/Å, and starts at rest, with no thermal or zero-point motion. The H arrives as a neutral atom with 25 eV far from the surface, and stands for an ion that has been neutralised on its way in. It starts spin-polarised, and the total spin is free to change. The atoms at the slab's back are on weak springs, with friction and a mass of at least 16 daltons, so that they take up the shock as a deep solid would. Atoms over 6.1 Å to the side of the first contact have a weaker friction, which takes up what would have spread sideways, unless the projectile has touched them or they're off their sites. Spin-polarised states are tried as atoms come loose. They're also tried every 70 steps while a bond is broken. From 48 fs on, up to 32 more trials come every four steps while a recoil of B, C, N, O, S, Se, Mo or W that has been torn from its bonds has no moment, or has come back with a high spin (when a lower one is tried), and up to 20 of them every ten steps while a bond is broken and there's no spin. A torn recoil counts as loose. If a trial's state is lower, and the atom or group that gains the moment is loose, that gets the difference back as motion, having been pulled back by too high a state. Otherwise the difference is lost. Whatever comes clear of the slab is taken out of the cell, and its energy is corrected for the rest of its way by calculating it and the slab apart. The run ends 60 fs after the last atom had 1 eV or was on its way out, or at a limit of time or steps. It goes on for up to 510 fs after the hardest collision while a halogen, or a projectile heavier than He, is driven in and most of the energy is potential, since it may then rebound. If a bond has changed, an atom other than H is over 2 Å from its place, or the slab has gained or lost an atom, it's then relaxed with its back held, which is a sudden quench. Any fall to another spin state that VASP made by itself, between trials, counts in the total's error.", "surface": "The slab was cut from the bulk crystal, with 7 atomic layers and an H-capped back. The lowest 2 layers and their H are held. This is the flat monohydride, whereas a wafer that was last cleaned in HF is rougher and richer in H. For this impact it was repeated sideways, to 2 times the area and thickened by 2.7 Å of its crystal. The cell is Si₁₄₄H₄₈, over 236 Å², and 13.1 Å thick. Here only 64 atoms count as its back, and the rest are free.", "known_errors": "This is one trajectory, and no yield or mean. The first collision changes smoothly with the aim and the energy, but what leaves and what damage stays can change wholly with a shift of a few tenths of an Å, as a real surface's vibrations would bring. The surface is undamaged, where one under a plasma is soon disordered. The electrons stay in their ground state, so an ion's neutralisation energy and any heating of the electrons are left out. Along the part of its path that lies no more than 1 Å outside the slab, Lindhard and Scharff's formula puts the projectile's loss to them at 1.9 eV (8% of its energy), which is only a rough guide for so slow an atom. The usual cells' sizes and frictions were tested with the learned potential NEP89 and a ZBL repulsion, on 780 impacts of Ar at 25 to 75 eV on 13 surfaces, against cells of about 800 to 1,500 atoms, which for the amorphous ones were wider but no deeper. The projectile's fate was the same in 97%, and the energy that it kept differed by a mean 0.4% of the impact's. Where either cell lost an atom off its top, both lost as many in about 70%. The counts of broken bonds differed by 28% of their mean. This sort of impact hasn't been checked against measurements.", "depths": "Depths count down from the host's top, which is the highest atom of its own elements in the slab at rest, outside any loose molecule, and are negative above that. Bonds are judged by distance.", "first_atoms_near_the_line_of_flight_in_r²SCAN": [{"atom": "Si", "depth_Å": 1.22, "off_the_line_by_Å": 1.92, "bonded_to": "4 Si", "its_shortest_bond_Å": 2.35}, {"atom": "Si", "depth_Å": 2.45, "off_the_line_by_Å": 0.14, "bonded_to": "4 Si", "its_shortest_bond_Å": 2.38}, {"atom": "Si", "depth_Å": 3.84, "off_the_line_by_Å": 1.84, "bonded_to": "4 Si", "its_shortest_bond_Å": 2.37}, {"atom": "Si", "depth_Å": 6.65, "off_the_line_by_Å": 1.81, "bonded_to": "4 Si", "its_shortest_bond_Å": 2.34}], "outcome_in_r²SCAN": "The H is reflected, and keeps 20.14 eV (80.6% of its energy). Nothing else leaves within 109 fs. No bond is left broken or new.", "the_trajectory_in_r²SCAN": {"fs": 109, "steps": 245, "the_projectile's_greatest_depth_Å": 1.8, "its_closest_approaches_Å": {"H": 0.52, "Si": 0.69}, "what_came_clear": [{"what": "H", "through": "the top", "clear_after_fs": 18, "kinetic_energy_far_away_eV": 20.14, "degrees_from_the_normal": 16, "turned_by_degrees": 164, "cost_of_the_rest_of_its_way_when_taken_out_eV": 0.01}], "greatest_kinetic_energy_of_one_of_the_slab's_atoms_eV": {"Si": {"in_the_trajectory": 3.13, "from_a_head-on_collision_of_two_free_atoms": 3.34}, "H": {"in_the_trajectory": 1.37, "from_a_head-on_collision_of_two_free_atoms": 25.0}}, "where_the_energy_is_at_the_end_eV": {"the_motion_of_all_that_left": 20.14, "the_motion_of_all_that_stayed": 2.59, "potential_energy": 2.09, "taken_up_by_friction": 0.05, "lost_by_the_total's_error": 0.11}, "some_steps": {"columns": ["fs", "the projectile's depth, Å", "its kinetic energy, eV", "its nearest atom, Å", "the slab's kinetic energy, eV", "the potential energy, eV"], "rows": [[0.1, -2.36, 25.05, "H 2.88", 0.0, -0.05], [1.0, -1.73, 25.08, "H 2.73", 0.0, -0.08], [1.9, -1.1, 25.13, "H 2.73", 0.0, -0.14], [2.9, -0.47, 25.22, "Si 2.56", 0.0, -0.23], [3.8, 0.16, 25.36, "Si 2.19", 0.0, -0.38], [4.7, 0.79, 25.37, "Si 1.66", 0.0, -0.41], [5.6, 1.41, 21.15, "Si 1.05", 0.01, 3.75], [6.4, 1.79, 1.74, "Si 0.69", 0.62, 22.72], [9.3, 0.56, 22.22, "Si 1.50", 3.14, -0.45], [12.2, -1.03, 20.87, "H 0.84", 2.87, 1.15], [15.2, -2.77, 20.31, "H 1.39", 3.72, 0.86], [18.3, -4.59, 20.15, "H 3.11", 2.76, 1.98], [59.2, null, null, null, 1.3, 3.44], [99.5, null, null, null, 2.97, 1.74]]}}, "the_hardest_collision": {"about": "The step with the greatest force on the projectile, before anything had left. Its potential energy counts from the slab at rest and the projectile far away, and is a single point in each method on r²SCAN's structures. ", "fs": 6.4, "depth_Å": 1.79, "nearest_atom": "Si", "distance_Å": 0.69, "r²SCAN_force_eV_per_Å": 101.8, "the_projectile's_kinetic_energy_eV": 1.74, "potential_energy_eV": {"r²SCAN": 22.72, "r²SCAN+rVV10": 22.7, "PBEsol": 22.57, "RPBE": 22.93}, "the_methods'_spread": "0.36 eV, which is 1% of the impact's energy"}, "starting_structure": {"about": "36 atoms at and beneath the first contact, relaxed in r²SCAN. All places are in Cartesian Å, with x and y from the aim, and z from the host's top. The line of flight crosses x = y = 0 at z = 3.39.", "cell": [[10.872, 10.872, 0.0], [-10.872, 10.872, 0.0], [0.0, 0.0, 27.1]], "r²SCAN_gap_on_these_k-points_eV": 1.33, "atoms": ["H 2.71 -0.12 1.39", "H -0.01 -2.83 1.39", "H -0.27 2.87 1.40", "H -2.99 0.15 1.40", "Si -0.65 3.24 0.00", "Si -3.37 0.52 0.00", "Si 4.79 -2.19 0.00", "Si 2.07 -4.91 0.00", "Si 3.08 -0.49 -0.01", "Si 0.37 -3.21 -0.01", "Si -2.35 4.94 -0.01", "Si -5.07 2.23 -0.01", "Si -1.58 1.45 -1.21", "Si 1.14 4.17 -1.21", "Si -4.29 -1.27 -1.21", "Si 3.86 -3.98 -1.21", "Si 1.30 -1.42 -1.22", "Si 4.01 1.30 -1.22", "Si -1.42 -4.14 -1.22", "Si -0.14 0.02 -2.45", "Si 2.58 2.73 -2.45", "Si -2.86 -2.70 -2.45", "Si 2.58 -2.71 -2.71", "Si -2.85 2.73 -2.71", "Si 5.30 0.01 -2.71", "Si -0.14 -5.43 -2.71", "Si 1.22 1.37 -3.84", "Si -1.50 -1.35 -3.84", "Si 3.94 -1.35 -4.03", "Si 1.22 -4.07 -4.03", "Si -1.49 4.09 -4.03", "Si -4.21 1.37 -4.03", "Si 2.55 0.04 -5.29", "Si -0.16 -2.68 -5.29", "Si -0.11 2.70 -5.30", "Si -2.82 -0.02 -5.30"]}, "run_times": ["r²SCAN relaxation in VASP (192 atoms): 1,666 s on 32 vCPUs (AMD EPYC).", "single points of a free atom or molecule in VASP, in several spin states (r²SCAN) (1 atoms): 30 s on 16 vCPUs (AMD EPYC).", "a leg of a r²SCAN trajectory in VASP, 4 runs (193 atoms): 4,368 to 7,349 s each on 32 vCPUs (AMD EPYC, Intel Xeon).", "single points in VASP (r²SCAN, r²SCAN+rVV10, PBEsol, RPBE), 2 runs (192 to 193 atoms): 317 to 621 s each on 32 vCPUs (AMD EPYC).", "single points of a free atom or molecule in VASP, in several spin states (r²SCAN, r²SCAN+rVV10, PBEsol, RPBE) (1 atoms): 65 s on 16 vCPUs (AMD EPYC).", "r²SCAN single point in VASP, with Bader's charges by critic2 (192 atoms): 299 s on 32 vCPUs (Intel Xeon)."]}